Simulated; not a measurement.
{"property": "nucleation of a metal on a surface: a small cluster, flat against heaped", "metal": "Sb", "atoms": 5, "substrate": "graphene", "series": ["Sb clusters on graphene, by the number of atoms", "Clusters of 5 atoms on graphene, by the metal", "Clusters of 5 Sb atoms, by the substrate"], "slab": "It's one free-standing layer. Its cell has 50 atoms.", "method": "Plane-wave PAW DFT, with a dipole correction, a 4×4 k-mesh and 0.05 eV of Gaussian smearing, from which the energies are extrapolated to none. r²SCAN+rVV10 (cutoff 450 eV) chose the structures. PBEsol (420 eV) and rev-vdW-DF2 (420 eV) relaxed those again wherever they give a value, with no wider search. Each of these has its own lattice constant. In the DFT code each final energy had a search for lower electronic states with collinear spins, which doesn't try every magnetic order. There is no spin–orbit, zero-point or thermal term, and no vibrations were calculated. The free atom is in each method's lowest state, which needn't be the real atom's.", "search": "The learned potentials PET-MAD-S v1.6.0 and PET-OMat-S v1.0.0 (with D3) and a third one relaxed 486 random, grown and altered starts, and any that split or came within 4.3 Å of its periodic image was dropped. r²SCAN+rVV10 at 450 eV on a 2×2 k-mesh shifted off Γ began to relax 12 of their low structures, and went on with 5, of which 3 had the full settings. A potential also chose some of the relaxations' steps, but every structure here ends on DFT's own forces (at most 0.06 eV/Å, or 0.08 in the other relaxed methods).", "definitions": "A cluster is heaped if an atom sits on top of others, or stands over 1.2 Å above one and clearly further from the slab, so an upright one counts. Any other is called flat, and can be tilted, puckered or even three-dimensional. Either may be a saddle. One under which a bond of the slab has parted counts apart, as reacted. Reactions, alloying and defects weren't searched for. But for their difference, the energies are of the lower of flat and heaped, and a positive binding is a gain.", "known_errors": "This method missed our own marks against measurements. In r²SCAN+rVV10, dimers' binding on metals had a median error of 47% (0.09 eV; always guessing the measured median gives 34%), too strong in 6 of 14, with the right sign in 10 of 11 changes over 0.1 eV. Lone atoms' binding, nearly all on metals, had a median error of 26% (0.53 eV; always guessing the measured median gives 15%), too strong in 21 of 26, with the right sign in 48 of 62 changes over 0.1 eV. Whether the flat cluster of six is the lower gave the observed wetting in 50 of 59 pairs, and wrongly said 'wets' in 9 and 'does not wet' in 0, while guessing that metals alone are wetted gets 50. No nitride, silica or passivated face was among these. A search of twice the effort from another seed, on 25 random pairs of this sort, ended over 0.1 eV lower for 8 of 129 structures and as much higher for 1 (by at most 1.2 eV, or 11% of that one's binding against free atoms). It found 6 forms that the first hadn't, and missed 3. With a denser mesh (and a metal one layer thicker) or a wider sheet, the binding per atom of 12 clusters of four against free atoms moved by at most 0.09 eV (2%). Heaped less flat moved by at most 0.11 eV (10% of its mean size), but for one case whose new search missed the lowest heap, by 2.0 eV.", "energies_eV": {"heaped less flat, for the whole cluster (positive if flat is lower)": {"r²SCAN+rVV10": -0.86, "PBEsol": -1.02, "rev-vdW-DF2": -0.75}, "binding per atom, against lone adatoms": {"r²SCAN+rVV10": 2.06, "PBEsol": 2.44, "rev-vdW-DF2": 2.2}, "binding of the last atom, against a lone adatom": {"r²SCAN+rVV10": 1.44, "PBEsol": 1.77, "rev-vdW-DF2": 1.56}, "binding per atom, against free atoms": {"r²SCAN+rVV10": 2.23, "PBEsol": 2.48, "rev-vdW-DF2": 2.38}, "binding against two clusters, of 3 and 2 atoms": {"r²SCAN+rVV10": 2.33, "PBEsol": 2.57, "rev-vdW-DF2": 2.1}}, "agreement_on_the_sign": {"heaped less flat, for the whole cluster (positive if flat is lower)": "all 3 methods agree", "binding per atom, against lone adatoms": "all 3 methods agree"}, "structures_in_r²SCAN+rVV10": {"surface_cell_ang": [[12.27, 0.0], [6.14, 10.63]], "flat": {"shape": "planar", "raised_atoms": 0, "distances_between_neighbours_ang": [2.66, 2.68, 2.73, 2.75, 2.8], "each_atom's_nearest_in_the_slab_ang": ["C 3.82", "C 3.61", "C 3.70", "C 3.63", "C 3.77"], "heights_over_the_clean_slab's_highest_atom_but_H_ang": [3.75, 3.59, 3.61, 3.6, 3.72], "largest_move_of_a_slab_atom_but_H_ang": 0.05, "bader_charge_e": 0.03, "atoms'_Hirshfeld_moments_muB": [-0.2, 0.4, 0.5, 0.3, -0.1], "moment_of_the_cell_muB": 1.0, "work_function_eV": 4.99, "binding_within_the_cluster_lifted_off_and_frozen_eV": 9.49, "binding_of_that_frozen_cluster_to_the_slab_eV": 0.81, "distance_to_its_periodic_image_ang": 7.9, "atoms_from_its_middle_ang": ["Sb -2.30 -0.46 0.09", "Sb -0.34 -2.28 -0.06", "Sb -1.10 1.99 -0.04", "Sb 2.11 -0.93 -0.05", "Sb 1.63 1.68 0.07"], "nearest_slab_atoms_ang": ["C -0.45 -2.20 -3.67", "C 2.00 -0.78 -3.68", "C -0.45 2.06 -3.68", "C -1.68 1.35 -3.69", "C 2.00 2.05 -3.66", "C -2.91 -0.78 -3.66", "C 0.78 -2.91 -3.67", "C 2.00 -2.20 -3.67", "C -1.68 -0.07 -3.69", "C 0.78 1.35 -3.69", "C 3.23 -0.07 -3.66", "C -1.68 -2.91 -3.66", "C -0.45 -0.78 -3.70", "C -0.45 3.47 -3.66", "C 0.78 -0.07 -3.70", "C -2.91 2.06 -3.66", "C 3.23 1.35 -3.66"]}, "heaped": {"shape": "three-dimensional", "raised_atoms": 1, "distances_between_neighbours_ang": [2.8, 2.83, 2.83, 2.86, 2.86, 2.88, 2.88], "each_atom's_nearest_in_the_slab_ang": ["C 4.33", "C 3.80", "C 3.71", "C 6.10", "C 4.12"], "heights_over_the_clean_slab's_highest_atom_but_H_ang": [4.24, 3.54, 3.45, 6.05, 4.01], "largest_move_of_a_slab_atom_but_H_ang": 0.04, "bader_charge_e": 0.05, "atoms'_Hirshfeld_moments_muB": [0.0, -0.8, -0.1, -0.1, 0.0], "moment_of_the_cell_muB": -1.0, "work_function_eV": 4.29, "binding_within_the_cluster_lifted_off_and_frozen_eV": 10.58, "binding_of_that_frozen_cluster_to_the_slab_eV": 0.58, "distance_to_its_periodic_image_ang": 8.5, "atoms_from_its_middle_ang": ["Sb 1.19 -1.46 -0.02", "Sb 1.92 1.19 -0.72", "Sb -1.53 -1.05 -0.81", "Sb -0.74 -0.35 1.79", "Sb -0.84 1.68 -0.25"], "nearest_slab_atoms_ang": ["C -0.47 -1.76 -4.29", "C -0.47 -0.34 -4.30", "C -1.70 -2.47 -4.28", "C -1.70 0.37 -4.29", "C 1.98 2.49 -4.28", "C 0.75 1.79 -4.29", "C -2.93 -1.76 -4.28", "C -2.93 -0.34 -4.28", "C 3.21 1.79 -4.28", "C 0.75 0.37 -4.29", "C 3.21 0.37 -4.28", "C 1.98 -0.34 -4.28", "C -1.70 1.79 -4.27", "C -0.47 2.49 -4.27"]}}, "lone_adatom": {"binding_against_the_free_atom_eV": {"r²SCAN+rVV10": 0.17, "PBEsol": 0.04, "rev-vdW-DF2": 0.18}, "in_r²SCAN+rVV10": {"each_atom's_nearest_in_the_slab_ang": ["C 3.89"], "heights_over_the_clean_slab's_highest_atom_but_H_ang": [3.61], "largest_move_of_a_slab_atom_but_H_ang": 0.01, "bader_charge_e": 0.02, "atoms'_Hirshfeld_moments_muB": [2.9], "moment_of_the_cell_muB": 3.0, "work_function_eV": 4.34}}, "free_atom's_unpaired_electrons": {"r²SCAN+rVV10": 3.0, "PBEsol": 3.0, "rev-vdW-DF2": 3.0}, "clean_slab_in_r²SCAN+rVV10": {"work_function_eV": 4.27}, "other_runs": "Those of the lone adatom, the clean slab and the other references are in this pair's record of two atoms, and each smaller cluster's in its own.", "run_times": ["relaxations with a learned potential, and not DFT, 5 runs (55 atoms): 1 to 25 s each on one shared H100.", "search for a cluster's structures on the learned potential PET-MAD-S v1.6.0 (55 atoms): 385 s on 8 vCPUs (AMD EPYC).", "search for a cluster's structures on the learned potential PET-OMat-S v1.0.0 (55 atoms): 368 s on 8 vCPUs (AMD EPYC).", "r²SCAN+rVV10 points of a first look at a cluster, in the DFT code, 5 runs (55 atoms): 60 to 165 s each on 8 vCPUs (AMD EPYC, AMD EPYC 9755, Intel Xeon).", "r²SCAN+rVV10 points of a first look at a cluster (first steps chosen on PET-OMat-S v1.0.0, corrected to them), in the DFT code, 3 runs (55 atoms): 90 to 203 s each on 8 vCPUs (Intel Xeon).", "r²SCAN+rVV10 points of a first look at a cluster (first steps chosen on PET-MAD-S v1.6.0, corrected to them), in the DFT code, 4 runs (55 atoms): 105 to 160 s each on 8 vCPUs (AMD EPYC, AMD EPYC 9755).", "r²SCAN+rVV10 points that relax a cluster, in the DFT code, 4 runs (55 atoms): 65 to 138 s each on 8 vCPUs (AMD EPYC, Intel Xeon).", "r²SCAN+rVV10 points that relax a cluster (first steps chosen on PET-OMat-S v1.0.0, corrected to them), in the DFT code (55 atoms): 75 s on 8 vCPUs (Intel Xeon).", "r²SCAN+rVV10 points that relax a cluster, with the search for lower states, in the DFT code, 3 runs (55 atoms): 156 to 636 s each on 16 vCPUs (AMD EPYC, AMD EPYC 9755, Intel Xeon 6975P-C).", "PBEsol points that relax a cluster, with the search for lower states, in the DFT code, 2 runs (55 atoms): 109 to 190 s each on 16 vCPUs (AMD EPYC, AMD EPYC 9755).", "rev-vdW-DF2 points that relax a cluster, with the search for lower states, in the DFT code, 2 runs (55 atoms): 95 to 110 s each on 16 vCPUs (AMD EPYC, Intel Xeon).", "r²SCAN+rVV10 single points of a cluster lifted off its slab, with the search for lower states, in the DFT code, 2 runs (5 atoms): 73 to 100 s each on 8 vCPUs (AMD EPYC 9755)."]}